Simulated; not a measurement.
{"subject": "A substitution in water: the Ge–O bond of GeH₂(GeH₃)–OH, attacked in water by water, with 3 further water molecules", "context": "The cluster is a free molecule that stands for one site of germanium, with no lattice to hold it. The etchant is met in rinses and every aqueous bath. Clusters and etchants are crossed systematically, so this needn't be a workable etch, and one step's rate isn't a film's etch rate.", "cluster_smiles": "[GeH3][GeH2:1][OH:2]", "etchant_smiles": "[OH2:3]", "numbered_atoms": "1 is the centre, 2 leaves it, and 3 or an atom like it attacks. Protons on N, O, S and halogens are free to move, so the names are of the starting forms.", "total_charge": 0, "method": {"search": "A learned potential (OrbMol-v2), with a correction for the solvent that we fitted to DFT, searched at random for the complexes, intermediates and saddles, with protons passing directly or by way of the other molecules. It kept only paths on which the named etchant breaks the named bond, though a water may bind the centre too, and which leave the cluster's other bonds whole. So an attack by another of the molecules, on another bond or on a capping group may be faster. Most of that search ran on a quicker network that we taught to copy the potential, which then refined the lowest. All structures are closed shells, so no path by way of radicals, or of the solid's own electrons and holes, was searched.", "structures_and_vibrations": "B3LYP-D4 in PySCF, in a C-PCM continuum of water with SMD's radii (but at least 2 Å for metals), then converged the lowest candidates, followed each saddle downhill to both its ends by relaxations in short steps, and gave the vibrations, by differences of its forces. Its basis is def2-SVP on H to F, and def2-TZVP on heavier atoms without the main groups' f functions, with diffuse functions on N, chalcogens and halogens. Every structure, vibration and energy here is from DFT or beyond. ", "energies": "Final energies are single points by PySCF, in the def2-TZVPD basis with density fitting, in SMD's continuum of water at 25 °C, with SMD18's radii for Br and I and at least 2 Å for each metal. Elements past Kr have def2's scalar-relativistic core potentials, and there is no other relativity, no spin–orbit coupling and no counterpoise correction. The second continuum is C-PCM, with 1.2 times the van der Waals radii (1.32 Å for H, and at least 2.4 Å for metals) and no surface tensions. The values in a vacuum are on the same structures. There most ions with two or more negative charges don't bind their last electrons, which only the basis holds in.", "charges_and_bond_orders": "Charges, Wiberg's bond orders (both in intrinsic atomic orbitals) and frontier levels are ωB97M-V's in SMD. Atoms are numbered by their lines in that point's own structure, and angles are in degrees.", "free_energies": "A free energy adds to each method's energy the zero-point and thermal terms of a rigid rotor and harmonic oscillator, with Grimme's free-rotor entropy for soft modes, at 1 mol/L. Each state is the lowest arrangement that was found for it, with no symmetry number or entropy of conformers, so values are for one bond. Changes of conformer and of hydrogen bonds, the moves of protons away from an intermediate's centre or within the reactants' and products' complexes, and a metal's uptake of water are all taken to be fast.", "barriers_and_rates": "The barrier is the largest rise in free energy along the path, from the separate reactants, their complex, or any intermediate that is reached before that rise's top. B3LYP-D4, with estimated thermal terms, judges which minima off the path are so reached. But where such a minimum seemed deep enough to raise the barrier, and its way in lay within about 30 kJ/mol of that top, ωB97M-V at 25 °C settles it for all methods. Every method's barrier is along the path that is lowest by ωB97M-V, which needn't be its own lowest. Rates are Eyring's, with no tunnelling or recrossing. The continuum is that of pure water at 25 °C at every temperature, which is a rough stand-in for a hot or concentrated bath, and its own entropy is counted in the energy. Bringing molecules together costs a gas's entropy here, so a barrier from the separate reactants probably grows too fast with temperature, by roughly 15 kJ/mol in 100 K, and these rates give no reliable activation energy."}, "known_errors": "These calculations missed their check against measurements, in every method. On 31 measured rates of molecules in water, ωB97M-V's barriers are 13 kJ/mol (17%) off on average, which is over a hundredfold in rate. It orders 49 of 53 clearly different pairs of molecules' rates rightly, but its differences are about as far off as the measured ones are large. Against 19 etch rates of Si, Ge and their compounds, each taken as one site's barrier, it's 27 kJ/mol (30%) off, and orders only 16 of 21 clear pairs rightly, so it doesn't predict selectivities. Its 22 activation energies are 30 kJ/mol (51%) too low on average. No molecule tested an oxidation, fluoride's attack on Si, or any bond of Si or Ge but Si–O, and nothing tested HfO₂, ZrO₂, a low-k film or any III–V compound but AlN. In our own tests, three new searches in place of the one, with an earlier and less thorough way of following them up, moved 102 barriers by 4 kJ/mol (6%) on average, 13 of them by over 10, and by at most 26. Converging and vibrating the structures again in a triple-zeta basis on every atom moved 21 smaller cases' barriers by 1.2 kJ/mol (1.4%) on average, and by at most 4. The forces leave out the grid's response. Adding it, on a finer grid, moved 34 structures' free energies by 0.3 kJ/mol on average (0.4% of a typical barrier), and by at most 3.", "separate_reactants": {"about": "The zero of every level is the cluster alone at 1 mol/L, and the etchant together with its waters at 13.8 mol/L, which is pure water's 55.3 shared among such clusters, each in the continuum.", "cluster": {"centre": "Ge2", "centre's_charge": 0.71, "centre's_neighbours": [{"atoms": "Ge2–O1", "group": "OH, which leaves", "length_ang": 1.837, "bond_order": 0.73, "charge": -0.9, "hydrogen_bonds_accepted": 0}, {"atoms": "Ge2–Ge3", "group": "GeH₃", "length_ang": 2.438, "bond_order": 0.96, "charge": 0.25, "angle_from_the_leaving_atom": 110}, {"atoms": "Ge2–H5", "group": "H", "length_ang": 1.545, "bond_order": 0.93, "charge": -0.11, "angle_from_the_leaving_atom": 107}, {"atoms": "Ge2–H6", "group": "H", "length_ang": 1.539, "bond_order": 0.95, "charge": -0.1, "angle_from_the_leaving_atom": 102}], "highest_filled_eV": -9.608, "lowest_empty_eV": 1.107}, "etchant_with_its_waters": {"molecules": "4 H₂O", "highest_filled_eV": -11.552}}, "mechanism": "associative: the centre takes a new group, and the bond breaks afterwards", "lowest_path_found": [{"point": "the reactants' complex", "molecules": "Ge₂H₆O + 4 H₂O", "free_energy_at_25_C_kJ_per_mol": {"ωB97M-V": 15.1, "PBE0-D3(BJ)": 10.3, "r²SCAN-D4": 11.1, "LC-ωPBE-D3(BJ)": 14.2, "ωB97M-V in C-PCM": 15.6}, "energy_without_thermal_terms_by_ωB97M-V_kJ_per_mol": -29.5, "centre": "Ge2", "centre's_charge": 0.7, "centre's_neighbours": [{"atoms": "Ge2–O3", "group": "OH, which leaves", "length_ang": 1.834, "bond_order": 0.73, "charge": -0.86, "hydrogen_bonds_accepted": 1}, {"atoms": "Ge2–Ge1", "group": "GeH₃", "length_ang": 2.439, "bond_order": 0.96, "charge": 0.24, "angle_from_the_leaving_atom": 110}, {"atoms": "Ge2–H11", "group": "H", "length_ang": 1.54, "bond_order": 0.95, "charge": -0.09, "angle_from_the_leaving_atom": 103}, {"atoms": "Ge2–H12", "group": "H", "length_ang": 1.544, "bond_order": 0.94, "charge": -0.1, "angle_from_the_leaving_atom": 107}]}, {"point": "saddle 1", "what": "Between the two ends of its descents, Ge2–O4 forms, H17 moves from O5 to O6 and H19 moves from O6 to O3.", "unstable_mode_per_cm": "426i", "that_mode_mostly_changes": ["O5–H17", "O6–H17"], "free_energy_at_25_C_kJ_per_mol": {"ωB97M-V": 97.9, "PBE0-D3(BJ)": 91.7, "r²SCAN-D4": 83.3, "LC-ωPBE-D3(BJ)": 96.1, "ωB97M-V in C-PCM": 102.7}, "energy_without_thermal_terms_by_ωB97M-V_kJ_per_mol": 61.0, "note": "By ωB97M-V, with the thermal terms, it lies under a neighbouring minimum, and so is no barrier from that side.", "centre": "Ge2", "centre's_charge": 0.65, "centre's_neighbours": [{"atoms": "Ge2–O3", "group": "OH₂, which leaves", "length_ang": 2.095, "bond_order": 0.39, "charge": -0.72, "hydrogen_bonds_accepted": 0}, {"atoms": "Ge2–Ge1", "group": "GeH₃", "length_ang": 2.435, "bond_order": 0.98, "charge": 0.28, "angle_from_the_leaving_atom": 95}, {"atoms": "Ge2–O4", "group": "OH₂", "length_ang": 2.242, "bond_order": 0.29, "charge": -0.72, "hydrogen_bonds_accepted": 0, "angle_from_the_leaving_atom": 169}, {"atoms": "Ge2–H11", "group": "H", "length_ang": 1.525, "bond_order": 0.95, "charge": -0.08, "angle_from_the_leaving_atom": 87}, {"atoms": "Ge2–H12", "group": "H", "length_ang": 1.532, "bond_order": 0.95, "charge": -0.07, "angle_from_the_leaving_atom": 95}], "other_changing_bonds": [{"atoms": "O3–H19", "length_ang": 1.056, "bond_order": 0.61}, {"atoms": "O5–H17", "length_ang": 1.329, "bond_order": 0.34}, {"atoms": "O6–H17", "length_ang": 1.126, "bond_order": 0.52}, {"atoms": "O6–H19", "length_ang": 1.462, "bond_order": 0.24}]}, {"point": "intermediate 1", "what": "an adduct", "molecules": "Ge₂H₉O₂⁺ + OH⁻ + 2 H₂O", "free_energy_at_25_C_kJ_per_mol": {"ωB97M-V": 101.8, "PBE0-D3(BJ)": 97.1, "r²SCAN-D4": 89.9, "LC-ωPBE-D3(BJ)": 101.3, "ωB97M-V in C-PCM": 108.5}, "energy_without_thermal_terms_by_ωB97M-V_kJ_per_mol": 60.4, "centre": "Ge2", "centre's_charge": 0.64, "centre's_neighbours": [{"atoms": "Ge2–O3", "group": "OH₂, which leaves", "length_ang": 2.162, "bond_order": 0.34, "charge": -0.72, "hydrogen_bonds_accepted": 0}, {"atoms": "Ge2–Ge1", "group": "GeH₃", "length_ang": 2.435, "bond_order": 0.98, "charge": 0.28, "angle_from_the_leaving_atom": 93}, {"atoms": "Ge2–O4", "group": "OH₂", "length_ang": 2.168, "bond_order": 0.33, "charge": -0.72, "hydrogen_bonds_accepted": 0, "angle_from_the_leaving_atom": 169}, {"atoms": "Ge2–H11", "group": "H", "length_ang": 1.525, "bond_order": 0.95, "charge": -0.08, "angle_from_the_leaving_atom": 85}, {"atoms": "Ge2–H12", "group": "H", "length_ang": 1.531, "bond_order": 0.95, "charge": -0.07, "angle_from_the_leaving_atom": 93}], "imaginary_modes_counted_as_real_per_cm": ["25i"]}, {"point": "saddle 2", "what": "Between the two ends of its descents, Ge2–O3 breaks, H17 moves from O5 to O6 and H20 moves from O7 to O5.", "unstable_mode_per_cm": "410i", "that_mode_mostly_changes": ["O6–H17", "O5–H17"], "free_energy_at_25_C_kJ_per_mol": {"ωB97M-V": 98.9, "PBE0-D3(BJ)": 93.4, "r²SCAN-D4": 84.4, "LC-ωPBE-D3(BJ)": 97.5, "ωB97M-V in C-PCM": 103.2}, "energy_without_thermal_terms_by_ωB97M-V_kJ_per_mol": 60.5, "note": "By ωB97M-V, with the thermal terms, it lies under a neighbouring minimum, and so is no barrier from that side.", "centre": "Ge2", "centre's_charge": 0.65, "centre's_neighbours": [{"atoms": "Ge2–O3", "group": "OH₂, which leaves", "length_ang": 2.251, "bond_order": 0.28, "charge": -0.73, "hydrogen_bonds_accepted": 0}, {"atoms": "Ge2–Ge1", "group": "GeH₃", "length_ang": 2.437, "bond_order": 0.97, "charge": 0.28, "angle_from_the_leaving_atom": 91}, {"atoms": "Ge2–O7", "group": "OH₂", "length_ang": 2.088, "bond_order": 0.39, "charge": -0.72, "hydrogen_bonds_accepted": 0, "angle_from_the_leaving_atom": 170}, {"atoms": "Ge2–H11", "group": "H", "length_ang": 1.531, "bond_order": 0.95, "charge": -0.07, "angle_from_the_leaving_atom": 90}, {"atoms": "Ge2–H12", "group": "H", "length_ang": 1.526, "bond_order": 0.95, "charge": -0.08, "angle_from_the_leaving_atom": 82}], "other_changing_bonds": [{"atoms": "O5–H17", "length_ang": 1.124, "bond_order": 0.52}, {"atoms": "O5–H20", "length_ang": 1.453, "bond_order": 0.24}, {"atoms": "O6–H17", "length_ang": 1.331, "bond_order": 0.34}, {"atoms": "O7–H20", "length_ang": 1.059, "bond_order": 0.6}]}, {"point": "the products' complex", "molecules": "Ge₂H₆O + 4 H₂O", "free_energy_at_25_C_kJ_per_mol": {"ωB97M-V": 17.4, "PBE0-D3(BJ)": 12.6, "r²SCAN-D4": 13.4, "LC-ωPBE-D3(BJ)": 16.4, "ωB97M-V in C-PCM": 17.3}, "energy_without_thermal_terms_by_ωB97M-V_kJ_per_mol": -29.0, "centre": "Ge2", "centre's_charge": 0.69, "centre's_neighbours": [{"atoms": "Ge2–O3", "group": "OH₂, which leaves", "length_ang": 4.797, "bond_order": 0, "charge": -0.79, "hydrogen_bonds_accepted": 1}, {"atoms": "Ge2–Ge1", "group": "GeH₃", "length_ang": 2.439, "bond_order": 0.96, "charge": 0.24}, {"atoms": "Ge2–O4", "group": "OH", "length_ang": 1.834, "bond_order": 0.73, "charge": -0.86, "hydrogen_bonds_accepted": 1}, {"atoms": "Ge2–H11", "group": "H", "length_ang": 1.539, "bond_order": 0.95, "charge": -0.09}, {"atoms": "Ge2–H12", "group": "H", "length_ang": 1.545, "bond_order": 0.94, "charge": -0.1}], "imaginary_modes_counted_as_real_per_cm": ["15i"]}], "barrier": {"at_25_C_kJ_per_mol": {"ωB97M-V": 101.8, "PBE0-D3(BJ)": 97.1, "r²SCAN-D4": 89.9, "LC-ωPBE-D3(BJ)": 101.3, "ωB97M-V in C-PCM": 108.5}, "range_over_the_methods_kJ_per_mol": 18.6, "that_range_as_percent_of_ωB97M-V's_barrier": 18, "by_ωB97M-V_it_runs": "from the separate reactants to intermediate 1", "its_parts_by_ωB97M-V_kJ_per_mol": {"energy_in_a_vacuum": 86.4, "the_continuum": -25.9, "zero_point_energy": -0.2, "thermal_enthalpy": 0.1, "minus_T_times_entropy": 41.5}, "the_same_rise_by_the_structures'_B3LYP-D4_kJ_per_mol": 92.9}, "rates": [{"celsius": 25, "barrier_by_ωB97M-V_kJ_per_mol": 101.8, "log10_of_the_rate_per_second_in_pure_water": {"ωB97M-V": -5.0, "PBE0-D3(BJ)": -4.2, "r²SCAN-D4": -3.0, "LC-ωPBE-D3(BJ)": -4.9, "ωB97M-V in C-PCM": -6.2}}, {"celsius": 80, "barrier_by_ωB97M-V_kJ_per_mol": 110.3, "log10_of_the_rate_per_second_in_pure_water": {"ωB97M-V": -3.4, "PBE0-D3(BJ)": -2.8, "r²SCAN-D4": -1.7, "LC-ωPBE-D3(BJ)": -3.4, "ωB97M-V in C-PCM": -4.4}}, {"celsius": 160, "barrier_by_ωB97M-V_kJ_per_mol": 122.8, "log10_of_the_rate_per_second_in_pure_water": {"ωB97M-V": -1.8, "PBE0-D3(BJ)": -1.3, "r²SCAN-D4": -0.4, "LC-ωPBE-D3(BJ)": -1.8, "ωB97M-V in C-PCM": -2.7}}], "other_saddles_or_held_points": {"about": "These are the structures' own B3LYP-D4 energies, with no thermal terms, above the reactants' complex. None is on the paths above.", "list": [{"between": ["the reactants' complex", "the products' complex"], "is_a_saddle": true, "energy_kJ_per_mol": 95.1, "changing_bonds_ang": ["Ge–O 2.06", "Ge–O 2.06", "O–H 1.53", "O–H 1.07", "O–H 1.07", "O–H 1.42", "O–H 1.03", "O–H 1.53", "O–H 1.03", "O–H 1.42"]}]}, "starts_in_the_search": 10856, "series": ["Ge–OH, with H or GeH₃ on the centre, in which what changes is the number of GeH₃ groups on the centre", "GeH₂(GeH₃)–OH with each etchant"], "structures_ang": {"the separate cluster": ["O 1.021 1.671 0.957", "Ge -0.526 0.808 0.470", "Ge 0.019 -1.160 -0.861", "H 1.632 1.067 1.407", "H -1.287 0.465 1.771", "H -1.271 1.908 -0.305", "H 0.928 -2.103 -0.048", "H -1.270 -1.915 -1.242", "H 0.755 -0.741 -2.148"], "the reactants' complex": ["Ge 2.218 -0.055 0.826", "Ge 0.529 1.112 2.143", "O -1.092 1.025 1.290", "O -0.070 -0.030 -2.741", "O -0.984 2.025 -1.208", "O -1.819 -1.581 0.921", "O -0.244 -2.274 -1.196", "H 3.618 0.230 1.407", "H 1.974 -1.576 0.859", "H 2.178 0.426 -0.637", "H 0.772 2.629 2.243", "H 0.328 0.505 3.549", "H 0.858 0.177 -2.926", "H 0.632 -2.407 -0.802", "H -0.398 0.734 -2.199", "H -1.062 1.678 -0.278", "H -1.879 2.305 -1.453", "H -2.744 -1.689 0.651", "H -1.385 0.085 1.172", "H -0.147 -1.461 -1.757", "H -1.284 -1.858 0.133"], "saddle 1": ["Ge -0.308 0.534 1.900", "Ge 1.491 -0.075 0.376", "O 1.262 -2.138 0.661", "O 1.650 2.047 -0.333", "O -1.593 -0.401 -1.664", "O -0.941 -2.462 -0.500", "O -0.590 1.992 -1.722", "H -1.645 0.651 1.152", "H -0.421 -0.550 2.989", "H 0.032 1.887 2.555", "H 1.319 -0.342 -1.116", "H 2.932 -0.036 0.894", "H 1.206 -2.406 1.593", "H 1.611 2.712 0.373", "H 0.795 2.145 -0.860", "H -1.949 -0.643 -2.531", "H -1.246 -1.518 -1.035", "H -1.657 -2.666 0.120", "H 0.325 -2.346 0.221", "H -0.985 1.045 -1.696", "H -1.287 2.570 -1.379"], "intermediate 1": ["Ge -0.349 0.549 1.892", "Ge 1.468 -0.169 0.439", "O 1.055 -2.266 0.764", "O 1.813 1.845 -0.286", "O -1.473 -0.185 -1.791", "O -1.157 -2.387 -0.575", "O -0.317 2.075 -1.744", "H 0.042 1.894 2.535", "H -1.651 0.720 1.095", "H -0.552 -0.509 2.994", "H 1.324 -0.516 -1.039", "H 2.878 -0.278 1.025", "H 0.910 -2.507 1.694", "H 1.837 2.530 0.404", "H 0.985 2.035 -0.855", "H -1.971 -0.306 -2.611", "H -1.302 -1.477 -1.081", "H -1.934 -2.498 -0.008", "H 0.159 -2.398 0.287", "H -0.807 1.148 -1.768", "H -0.957 2.699 -1.372"], "saddle 2": ["Ge 0.975 0.945 1.484", "Ge 1.219 0.287 -0.850", "O 1.987 -1.736 -0.230", "O -0.362 -2.648 0.563", "O -2.109 1.483 -0.925", "O -2.047 -0.695 0.205", "O 0.248 1.966 -1.624", "H -0.160 1.974 1.618", "H 2.299 1.590 1.943", "H 0.685 -0.282 2.362", "H 2.542 0.574 -1.566", "H 0.212 -0.562 -1.619", "H -1.027 -1.879 0.444", "H 0.536 2.812 -1.243", "H 2.628 -1.725 0.499", "H -2.689 1.392 -1.696", "H -2.101 0.482 -0.413", "H -2.831 -0.785 0.764", "H 1.150 -2.164 0.137", "H -0.768 1.833 -1.360", "H -0.387 -2.862 1.507"], "the products' complex": ["Ge -0.390 2.302 0.451", "Ge -0.945 1.460 -1.769", "O 2.112 -0.520 1.353", "O -0.529 -0.324 -1.873", "O -0.240 -1.587 2.228", "O 2.072 -0.796 -1.358", "O -1.880 -1.710 0.056", "H 1.138 2.340 0.648", "H -1.010 1.397 1.532", "H -0.943 3.732 0.621", "H -0.096 2.072 -2.898", "H -2.449 1.585 -2.098", "H 2.074 0.438 1.498", "H 1.112 -0.657 -1.587", "H -1.029 -0.836 -1.187", "H 0.628 -1.212 1.927", "H -0.028 -2.464 2.582", "H 2.276 -1.696 -1.651", "H 2.124 -0.624 0.366", "H -1.311 -1.671 0.868", "H -2.687 -1.229 0.292"]}, "run_times": ["search by a learned potential (OrbMol-v2) plus a model of solvation, 2 runs (12 to 21 atoms): 287 to 1,631 s each on 16 vCPUs (AMD EPYC, Intel Xeon).", "convergence of saddles, with the descents to their ends, by B3LYP-D4 in C-PCM water, in PySCF, 5 runs (21 atoms): 497 to 825 s each on 8 vCPUs (AMD EPYC, Intel Xeon).", "relaxation of the lowest candidates by B3LYP-D4 in C-PCM water, in PySCF, 3 runs (21 atoms): 256 to 356 s each on 8 vCPUs (AMD EPYC).", "vibrations by B3LYP-D4 in C-PCM water, in PySCF, 5 runs (21 atoms): 355 to 497 s each on 16 vCPUs (AMD EPYC).", "def2-TZVPD single points in PySCF, in four functionals in SMD water, and in ωB97M-V also in C-PCM and a vacuum, 9 runs (3 to 21 atoms): 18 to 531 s each on 4 vCPUs (AMD EPYC).", "search by a learned potential (OrbMol-v2) plus a model of solvation, 2 runs (3 to 9 atoms): 10 to 26 s each on 4 vCPUs (AMD EPYC).", "relaxation of the lowest candidates by B3LYP-D4 in C-PCM water, in PySCF, 3 runs (3 to 12 atoms): 17 to 133 s each on 4 vCPUs (AMD EPYC).", "vibrations by B3LYP-D4 in C-PCM water, in PySCF, 3 runs (3 to 12 atoms): 7 to 235 s each on 4 vCPUs (AMD EPYC, Intel Xeon)."]}